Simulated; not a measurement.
{"material": "Pm-3m SrHg(110) on P6₃22 CaTa₄O₁₁(11-20)", "family": "metals on semiconductors and insulators", "design": {"substrate": "CaTa4O11", "film": "SrHg", "fit": 1}, "method": "One abrupt interface between two stoichiometric slabs in vacuum, at 0 K, with the film strained to the substrate. Indices are on the axes of each space group's standard setting. Each crystal was relaxed beforehand in r²SCAN+rVV10 in VASP. The learned potential PET-MAD ranked its faces and endings, and with D3 chose the arrangement, and but for magnetic metals and some other magnets set the film's thinning and inner displacements and each slab's far face, which DFT holds as they are. r²SCAN+rVV10 in our DFT code (PAW, 480 eV, dipole correction) relaxed up to 6 Å on each side of the interface, and the same atoms of each slab alone, for up to three pairs of endings. The values are those of the pair with the highest work of separation less the cost of its two cuts, which is the potential's less what the bare slabs gain in DFT. Band edges are those of the unstrained bulk crystals in HSE06, plus any spin–orbit shift from r²SCAN in VASP, lined up by the atoms' potentials in each slab's middle, and followed to the interface along any field there.", "check_against_measurements": {"summary": "The barriers were compared with published measurements on 249 pairs, whatever face was measured and with a pair's two barriers related by its measured gap, and were 0.45 eV off for electrons and 0.53 for holes (root mean square), with the largest misses on wide gaps. Their differences between two substrates under one metal beat predicting none, though for electrons only narrowly without the gaps of over 5 eV, but those between two metals on one substrate didn't: they were 0.44 eV off against 0.38, though 70% of those measured at 0.2 eV or more had the right sign. The works were compared with those of 62 pairs, mostly from liquid drops on ceramics or glass and then raised by 28% (the median by which the solid metals' calculated surface energies exceed their liquids' measured surface tensions), and were 0.76 J/m² too high on average, most of all on nitrides, SiC and diamond, and their differences were worse than predicting none (1.04 against 0.54 J/m²). The dipole is unchecked. Where two metals' barriers were calculated to differ by 0.65 eV or more, the measured difference was typically a third of that, so a ranking of metals is the calculation's, and may not hold in real contacts. The 25 electron barriers that were calculated at 0.6 eV or less, with 1.5 eV or more for holes, were 0.5 eV too low on average. About a fifth of the library was added after this comparison: most of its magnets, ordered alloys and semimetals, every crystal of over 24 atoms, and those with Pr, Nd or a noble gas. Eleven electron barriers with those metals, seven of them Cr's, were then 0.77 eV off, or 0.43 without Cr on BN, which was 2.2 eV too low. Three more were stopped unfinished.", "properties": {"electron barrier": {"bar": "missed, with an error in a change of substrate of 0.63 eV, against a bar of 0.40 and 1.31 for predicting no change", "least_change_taken_as_resolved": "0.65 eV"}, "hole barrier": {"bar": "missed, with an error in a change of substrate of 0.80 eV, against a bar of 0.40 and 1.71 for predicting no change", "least_change_taken_as_resolved": "0.8 eV"}}, "failed": {"a barrier's change between two metals on one substrate": "an error of 0.44 eV, against a bar of 0.40 and 0.38 for predicting no change", "work of separation": "an error in a change of 1.04 J/m², against a bar of 0.45 and 0.54 for predicting no change"}}, "known_limit": "Against measurements of liquid metals on crystals with a gap, this method's works of separation did worse than predicting no change. They are those of ideal, clean faces, and can be many times the measured ones, above all on diamond, SiC and nitrides.", "warnings": ["Only those faces of CaTa₄O₁₁ that have small cells were tried, so it may have one of lower energy.", "Nothing tests how far the two crystals would react in time, or whether this interface could be grown. Other faces, endings or oxygen contents can give very different values."], "caution": "Some of these results are doubtful; see the notes after them.", "substrate": {"formula": "CaTa4O11", "space_group": "P6_322", "lattice_lengths_A": [6.202, 6.202, 12.276], "face": "(11-20)", "cells_in_the_ending": 1, "outer_planes_before_relaxing": "O₃, Ta₃O₂ at 0.5 Å, O₄ at 0.9 Å, Ca₂Ta₂O₄ at 1.5 Å (the cut goes through a plane of O₆, and leaves it partly filled, with O₃)", "on_the_relaxed_bare_face": "each element's outermost atom lies at a depth of 0.0 Å for O, 0.7 Å for Ta and 1.4 Å for Ca", "hse06_gap_eV": 4.95, "r2scan_rvv10_gap_without_spin_orbit_coupling_eV": 4.12, "spin_orbit_coupling_included": true, "bare_ionisation_energy_eV": 7.96, "bare_electron_affinity_eV": 3.01}, "film": {"formula": "SrHg", "space_group": "Pm-3m", "lattice_lengths_A": [3.949, 3.949, 3.949], "face": "(110)", "cells_in_the_ending": 1, "outer_planes_before_relaxing": "SrHg, SrHg at 2.8 Å", "on_the_relaxed_bare_face": "each element's outermost atom lies at a depth of 0.0 Å for Sr and 0.4 Å for Hg", "note": "The lattice lengths are the unstrained crystal's, and the bare levels the strained film's.", "bare_work_function_eV": 2.94}, "fit": "6 cells of SrHg(110) on 1 of CaTa₄O₁₁(11-20), with [1-10] along [1-100], in 131.9 Å² and 252 atoms; the film is strained by +3.6% and −3.8% in the plane and −0.3% along its normal", "values": {"electron_barrier_eV": 0.93, "hole_barrier_eV": 4.02, "work_of_separation_J_per_m2": 1.48, "shortest_distance_across_A": 2.35, "interface_dipole_eV": -1.0}, "standard_errors": {"electron_barrier_eV": 0.08, "hole_barrier_eV": 0.08, "interface_dipole_eV": 0.08}, "definitions": {"electron_barrier_eV": "The substrate's conduction edge less the Fermi level.", "hole_barrier_eV": "The Fermi level less the substrate's valence edge.", "work_of_separation_J_per_m2": "The energy to part the interface into two relaxed slabs, with the film still strained.", "shortest_distance_across_A": "The shortest distance between an atom of the substrate and one of the film.", "interface_dipole_eV": "How far joining raises the film's levels against the substrate's, from where a common vacuum level puts them.", "standard_errors": "Rough allowances for tied endings, a field in a slab, charge in r²SCAN's bands or a semimetal's gap on the k-mesh. They aren't statistical, and leave out the method's own error."}, "search": ["the learned potential PET-MAD, with D3's dispersion, relaxed 30 placings of 3 pairs of endings, and has a work of separation of 1.41 J/m² for this one", "CaTa₄O₁₁ ends, before relaxing and in one cell of its face, in O₃, Ta₃O₂ at 0.5 Å, O₄ at 0.9 Å, Ca₂Ta₂O₄ at 1.5 Å (the cut goes through a plane of O₆, and leaves it partly filled, with O₃)", "SrHg ends, before relaxing and in one cell of its face, in SrHg, SrHg at 2.8 Å"], "other_endings": [], "bonding": "shortest distance across 2.35 Å (Sr–O, the film's atom first); contacts within 1.17 times their covalent radii and 0.7 Å of both atoms' shortest: Sr–O 9.1 per nm² at 2.35–2.72 Å, Hg–Ta 3.0 per nm² at 2.85–3.25 Å", "structure": {"cell_A": [[10.743, 0.0, 0.0], [0.0, 12.276, 0.0], [0.0, 0.0, 44.8]], "symbols": "O O O Ta Ta O O Ta O O O O Ca Ca Ta Ta O O O O O O O O Ta O O Ta Ta O O O O O O Ta Ta O O Ta O O O O Ca Ca Ta Ta O O O O O O O O Ta O O Ta Ta O O O O O O Ta Ta O O Ta O O O O Ca Ca Ta Ta O O O O O O O O Ta O O Ta Ta O O O O O O Ta Ta O O Ta O O O O Ca Ca Ta Ta O O O O O O O O Ta O O Ta Ta O O O O O O Ta Ta O O Ta O O O O Ca Ca Ta Ta O O O O O O O O Ta O O Ta Ta O O O O O O Ta Ta O O Ta O O O O Ca Ca Ta Ta O O O O O O O O Ta O O Ta Ta O O O Sr Hg Sr Hg Sr Hg Sr Hg Sr Hg Sr Hg Sr Hg Sr Hg Sr Hg Sr Hg Sr Hg Sr Hg Sr Hg Sr Hg Sr Hg Sr Hg Sr Hg Sr Hg Sr Hg Sr Hg Sr Hg Sr Hg Sr Hg Sr Hg Sr Hg Sr Hg Sr Hg Sr Hg Sr Hg Sr Hg", "substrate_atoms": 192, "positions_from_the_learned_potential_A": [[5.37, 0.01, 6.51], [3.04, 1.63, 6.6], [7.7, 10.64, 6.61], [7.14, 12.25, 7.21], [3.6, 0.03, 7.21], [7.83, 1.82, 7.07], [2.9, 10.46, 7.06], [10.74, 12.27, 7.84], [6.1, 6.24, 7.7], [4.65, 6.04, 7.7], [10.48, 1.81, 7.33], [0.25, 10.46, 7.33], [1.85, 3.23, 8.07], [8.88, 9.04, 8.07], [1.83, 9.36, 8.29], [8.91, 2.92, 8.29], [1.81, 0.28, 8.28], [8.93, 6.63, 8.13], [1.82, 5.65, 8.13], [8.93, 12.0, 8.29], [0.38, 8.05, 8.44], [10.37, 4.23, 8.44], [4.07, 0.08, 9.05], [6.66, 12.2, 9.04], [0.0, 6.14, 9.02], [3.09, 8.1, 8.91], [7.66, 4.18, 8.91], [3.46, 6.11, 9.24], [7.29, 6.17, 9.24], [7.35, 8.09, 9.71], [3.39, 4.19, 9.71], [5.37, 6.14, 10.0], [0.0, 12.27, 9.82], [8.83, 1.96, 9.85], [1.92, 10.32, 9.85], [2.01, 0.11, 10.29], [8.74, 12.17, 10.29], [2.27, 1.96, 10.27], [8.47, 10.32, 10.28], [5.37, 0.0, 10.57], [1.27, 6.19, 10.51], [9.46, 6.08, 10.51], [5.07, 1.91, 10.75], [5.67, 10.36, 10.75], [7.16, 3.14, 11.41], [3.58, 9.14, 11.42], [7.13, 9.14, 11.34], [3.61, 3.14, 11.34], [7.17, 0.5, 11.31], [3.53, 6.61, 11.25], [7.21, 5.66, 11.25], [3.57, 11.78, 11.31], [5.65, 8.09, 11.99], [5.09, 4.19, 11.98], [9.42, 12.26, 12.06], [1.32, 0.02, 12.06], [5.37, 6.14, 12.17], [8.42, 8.05, 12.3], [2.32, 4.22, 12.3], [8.81, 6.14, 12.42], [1.93, 6.14, 12.42], [2.03, 8.05, 12.81], [8.72, 4.22, 12.81], [0.0, 6.14, 12.84], [5.37, 0.0, 12.87], [3.35, 1.92, 12.9], [7.4, 10.36, 12.9], [7.3, 0.0, 13.29], [3.44, 0.0, 13.29], [7.69, 1.92, 13.4], [3.05, 10.36, 13.4], [0.0, 0.0, 13.53], [6.7, 6.14, 13.64], [4.04, 6.14, 13.64], [10.45, 1.92, 13.81], [0.29, 10.36, 13.81], [1.79, 3.07, 14.4], [8.95, 9.21, 14.4], [1.79, 9.21, 14.4], [8.95, 3.07, 14.4], [1.79, 0.43, 14.4], [8.95, 6.57, 14.4], [1.79, 5.71, 14.4], [8.95, 11.85, 14.4], [0.29, 8.05, 15.0], [10.45, 4.22, 15.0], [4.04, 0.0, 15.17], [6.7, 0.0, 15.17], [0.0, 6.14, 15.27], [3.05, 8.05, 15.4], [7.69, 4.22, 15.4], [3.44, 6.14, 15.52], [7.3, 6.14, 15.52], [7.4, 8.05, 15.91], [3.35, 4.22, 15.91], [5.37, 6.14, 15.94], [0.0, 0.0, 15.97], [8.72, 1.92, 16.0], [2.03, 10.36, 16.0], [1.93, 0.0, 16.39], [8.81, 0.0, 16.39], [2.32, 1.92, 16.5], [8.42, 10.36, 16.5], [5.37, 0.0, 16.63], [1.33, 6.14, 16.74], [9.41, 6.14, 16.74], [5.08, 1.92, 16.91], [5.66, 10.36, 16.91], [7.16, 3.07, 17.5], [3.58, 9.21, 17.5], [7.16, 9.21, 17.5], [3.58, 3.07, 17.5], [7.16, 0.43, 17.5], [3.58, 6.57, 17.5], [7.16, 5.71, 17.5], [3.58, 11.85, 17.5], [5.66, 8.05, 18.1], [5.08, 4.22, 18.1], [9.41, 0.0, 18.27], [1.33, 0.0, 18.27], [5.37, 6.14, 18.38], [8.42, 8.05, 18.51], [2.32, 4.22, 18.51], [8.81, 6.14, 18.62], [1.93, 6.14, 18.62], [2.03, 8.05, 19.01], [8.72, 4.22, 19.01], [0.0, 6.14, 19.04], [5.37, 0.0, 19.07], [3.35, 1.92, 19.1], [7.4, 10.36, 19.1], [7.3, 0.0, 19.49], [3.44, 0.0, 19.49], [7.66, 1.94, 19.6], [3.07, 10.34, 19.58], [10.74, 0.0, 19.79], [6.68, 6.13, 19.87], [4.05, 6.13, 19.85], [10.45, 1.95, 19.97], [0.31, 10.34, 19.99], [1.75, 3.01, 20.49], [9.01, 9.29, 20.47], [1.8, 9.24, 20.56], [8.96, 3.03, 20.56], [1.79, 0.45, 20.66], [8.94, 6.61, 20.59], [1.79, 5.67, 20.59], [8.95, 11.85, 20.67], [0.31, 8.06, 21.18], [10.42, 4.23, 21.2], [4.01, 12.28, 21.4], [6.63, 12.27, 21.32], [10.72, 6.15, 21.44], [3.12, 8.06, 21.58], [7.65, 4.22, 21.61], [3.4, 6.21, 21.65], [7.35, 6.08, 21.67], [7.38, 8.16, 22.02], [3.34, 4.16, 22.1], [5.37, 6.12, 22.15], [0.05, 0.01, 22.23], [8.68, 1.95, 22.2], [2.16, 10.31, 22.16], [2.01, 12.13, 22.82], [8.98, 0.17, 22.94], [2.26, 1.83, 23.19], [8.57, 10.47, 23.14], [5.41, 0.06, 22.77], [1.35, 6.11, 22.87], [9.38, 6.23, 22.9], [4.96, 1.98, 23.22], [5.85, 10.39, 23.34], [7.14, 2.96, 23.57], [3.61, 9.35, 23.71], [7.31, 9.13, 23.58], [3.46, 3.2, 23.67], [6.97, 0.53, 23.91], [3.57, 6.61, 23.66], [7.13, 5.75, 23.7], [3.87, 11.82, 23.92], [5.72, 8.07, 24.5], [5.08, 4.21, 24.57], [9.6, 0.65, 24.56], [1.36, 11.53, 24.41], [5.32, 6.16, 24.32], [8.4, 8.12, 24.82], [2.24, 4.25, 24.75], [8.78, 5.91, 24.82], [1.87, 6.39, 24.73], [1.86, 8.21, 24.95], [8.79, 4.09, 25.03], [0.0, 6.17, 25.29], [5.89, 8.14, 38.29], [8.58, 10.19, 37.94], [8.58, 8.14, 35.33], [5.89, 10.19, 35.51], [5.89, 8.14, 32.6], [8.57, 10.19, 32.6], [8.63, 8.3, 29.96], [5.89, 10.27, 29.64], [6.23, 8.11, 26.93], [8.2, 10.68, 27.35], [0.52, 8.14, 38.29], [3.21, 10.19, 37.94], [3.2, 8.14, 35.33], [0.52, 10.19, 35.51], [0.52, 8.14, 32.6], [3.2, 10.19, 32.6], [3.13, 8.06, 29.81], [0.52, 10.22, 29.22], [10.51, 8.6, 26.1], [3.17, 10.09, 27.29], [5.89, 12.23, 38.29], [8.58, 2.0, 37.94], [8.58, 12.23, 35.33], [5.89, 2.01, 35.51], [5.89, 12.23, 32.6], [8.57, 2.0, 32.6], [8.64, 12.24, 29.99], [5.81, 1.91, 29.65], [5.54, 12.2, 26.01], [8.21, 1.67, 27.39], [0.52, 12.23, 38.29], [3.21, 2.0, 37.94], [3.2, 12.23, 35.33], [0.52, 2.01, 35.51], [0.52, 12.23, 32.6], [3.2, 2.0, 32.6], [3.16, 12.21, 29.79], [0.54, 1.98, 29.36], [0.36, 0.08, 26.32], [3.15, 2.01, 27.25], [5.89, 4.05, 38.29], [8.58, 6.09, 37.94], [8.58, 4.05, 35.33], [5.89, 6.1, 35.51], [5.89, 4.05, 32.6], [8.57, 6.1, 32.6], [8.59, 3.9, 29.95], [5.95, 6.11, 29.71], [5.94, 4.06, 26.97], [8.63, 6.1, 27.75], [0.52, 4.05, 38.29], [3.21, 6.09, 37.94], [3.2, 4.05, 35.33], [0.52, 6.1, 35.51], [0.52, 4.05, 32.6], [3.2, 6.1, 32.6], [3.14, 4.1, 29.81], [0.37, 6.07, 29.56], [0.27, 3.89, 26.36], [3.52, 6.18, 27.16]], "relaxed_positions_A": [[5.37, 0.01, 6.51], [3.04, 1.63, 6.6], [7.7, 10.64, 6.61], [7.14, 12.25, 7.21], [3.6, 0.03, 7.21], [7.83, 1.82, 7.07], [2.9, 10.46, 7.06], [10.74, 12.27, 7.84], [6.1, 6.24, 7.7], [4.65, 6.04, 7.7], [10.48, 1.81, 7.33], [0.25, 10.46, 7.33], [1.85, 3.23, 8.07], [8.88, 9.04, 8.07], [1.83, 9.36, 8.29], [8.91, 2.92, 8.29], [1.81, 0.28, 8.28], [8.93, 6.63, 8.13], [1.82, 5.65, 8.13], [8.93, 12.0, 8.29], [0.38, 8.05, 8.44], [10.37, 4.23, 8.44], [4.07, 0.08, 9.05], [6.66, 12.2, 9.04], [0.0, 6.14, 9.02], [3.09, 8.1, 8.91], [7.66, 4.18, 8.91], [3.46, 6.11, 9.24], [7.29, 6.17, 9.24], [7.35, 8.09, 9.71], [3.39, 4.19, 9.71], [5.37, 6.14, 10.0], [0.0, 12.27, 9.82], [8.83, 1.96, 9.85], [1.92, 10.32, 9.85], [2.01, 0.11, 10.29], [8.74, 12.17, 10.29], [2.27, 1.96, 10.27], [8.47, 10.32, 10.28], [5.37, 0.0, 10.57], [1.27, 6.19, 10.51], [9.46, 6.08, 10.51], [5.07, 1.91, 10.75], [5.67, 10.36, 10.75], [7.16, 3.14, 11.41], [3.58, 9.14, 11.42], [7.13, 9.14, 11.34], [3.61, 3.14, 11.34], [7.17, 0.5, 11.31], [3.53, 6.61, 11.25], [7.21, 5.66, 11.25], [3.57, 11.78, 11.31], [5.65, 8.09, 11.99], [5.09, 4.19, 11.98], [9.42, 12.26, 12.06], [1.32, 0.02, 12.06], [5.37, 6.14, 12.17], [8.42, 8.05, 12.3], [2.32, 4.22, 12.3], [8.81, 6.14, 12.42], [1.93, 6.14, 12.42], [2.03, 8.05, 12.81], [8.72, 4.22, 12.81], [0.0, 6.14, 12.84], [5.37, 0.0, 12.87], [3.35, 1.92, 12.9], [7.4, 10.36, 12.9], [7.3, 0.0, 13.29], [3.44, 0.0, 13.29], [7.69, 1.92, 13.4], [3.05, 10.36, 13.4], [0.0, 0.0, 13.53], [6.7, 6.14, 13.64], [4.04, 6.14, 13.64], [10.45, 1.92, 13.81], [0.29, 10.36, 13.81], [1.79, 3.07, 14.4], [8.95, 9.21, 14.4], [1.79, 9.21, 14.4], [8.95, 3.07, 14.4], [1.79, 0.43, 14.4], [8.95, 6.57, 14.4], [1.79, 5.71, 14.4], [8.95, 11.85, 14.4], [0.29, 8.05, 15.0], [10.45, 4.22, 15.0], [4.04, 0.0, 15.17], [6.7, 0.0, 15.17], [0.0, 6.14, 15.27], [3.05, 8.05, 15.4], [7.69, 4.22, 15.4], [3.44, 6.14, 15.52], [7.3, 6.14, 15.52], [7.4, 8.05, 15.91], [3.35, 4.22, 15.91], [5.37, 6.14, 15.94], [0.0, 0.0, 15.97], [8.72, 1.92, 16.0], [2.03, 10.36, 16.0], [1.93, 0.0, 16.39], [8.81, 0.0, 16.39], [2.32, 1.92, 16.5], [8.42, 10.36, 16.5], [5.37, 0.0, 16.63], [1.33, 6.14, 16.74], [9.41, 6.14, 16.74], [5.08, 1.92, 16.91], [5.66, 10.36, 16.91], [7.16, 3.07, 17.5], [3.58, 9.21, 17.5], [7.16, 9.21, 17.5], [3.58, 3.07, 17.5], [7.16, 0.43, 17.5], [3.58, 6.57, 17.5], [7.16, 5.71, 17.5], [3.58, 11.85, 17.5], [5.66, 8.05, 18.1], [5.08, 4.22, 18.1], [9.41, 0.0, 18.27], [1.33, 0.0, 18.27], [5.37, 6.14, 18.38], [8.42, 8.05, 18.51], [2.32, 4.22, 18.51], [8.81, 6.14, 18.62], [1.93, 6.14, 18.62], [2.03, 8.05, 19.01], [8.72, 4.22, 19.01], [0.0, 6.14, 19.04], [5.37, 0.0, 19.07], [3.35, 1.92, 19.1], [7.4, 10.36, 19.1], [7.3, 0.0, 19.49], [3.44, 0.0, 19.49], [7.69, 1.93, 19.58], [3.08, 10.34, 19.57], [10.73, -0.01, 19.85], [6.72, 6.14, 19.82], [4.04, 6.11, 19.83], [10.47, 1.95, 19.98], [0.32, 10.34, 19.98], [1.79, 3.02, 20.59], [9.0, 9.29, 20.49], [1.82, 9.21, 20.58], [8.98, 3.04, 20.57], [1.81, 0.44, 20.66], [8.95, 6.62, 20.57], [1.8, 5.66, 20.58], [8.93, 11.83, 20.66], [0.3, 8.09, 21.24], [10.43, 4.23, 21.2], [4.03, 12.31, 21.35], [6.63, 12.31, 21.3], [10.74, 6.14, 21.46], [3.1, 8.03, 21.56], [7.66, 4.24, 21.57], [3.4, 6.13, 21.7], [7.36, 6.12, 21.68], [7.35, 8.17, 21.99], [3.37, 4.17, 22.19], [5.38, 6.15, 22.1], [0.03, -0.0, 22.11], [8.72, 1.98, 22.2], [2.15, 10.31, 22.14], [2.0, 12.15, 22.79], [8.9, 0.16, 22.91], [2.21, 1.83, 23.16], [8.66, 10.41, 23.1], [5.38, 0.13, 22.77], [1.38, 6.12, 22.85], [9.36, 6.22, 22.86], [4.98, 1.98, 23.24], [5.86, 10.49, 23.32], [7.16, 3.03, 23.57], [3.7, 9.35, 23.63], [7.24, 9.15, 23.57], [3.41, 3.17, 23.85], [7.05, 0.54, 23.84], [3.59, 6.6, 23.68], [7.15, 5.75, 23.66], [3.79, 11.83, 23.81], [5.72, 8.11, 24.41], [5.08, 4.24, 24.55], [9.65, 0.53, 24.49], [1.25, 11.47, 24.32], [5.36, 6.14, 24.35], [8.41, 8.1, 24.69], [2.21, 4.35, 24.72], [8.78, 6.01, 24.84], [1.88, 6.51, 24.78], [1.93, 8.35, 24.8], [8.73, 4.18, 25.1], [0.0, 6.27, 25.21], [5.8, 8.13, 38.16], [8.48, 10.17, 37.81], [8.48, 8.13, 35.2], [5.8, 10.18, 35.38], [5.79, 8.13, 32.47], [8.48, 10.18, 32.47], [8.62, 8.36, 29.85], [5.77, 10.16, 29.69], [6.2, 8.14, 26.89], [8.45, 10.48, 27.08], [0.43, 8.13, 38.16], [3.11, 10.17, 37.81], [3.11, 8.13, 35.2], [0.43, 10.18, 35.38], [0.42, 8.13, 32.47], [3.11, 10.18, 32.47], [2.96, 8.07, 29.6], [0.43, 10.26, 28.66], [10.57, 9.44, 24.62], [3.15, 10.22, 27.1], [5.8, 12.22, 38.16], [8.48, 1.99, 37.81], [8.48, 12.22, 35.2], [5.8, 2.0, 35.38], [5.79, 12.22, 32.47], [8.48, 1.99, 32.47], [8.49, 12.21, 29.76], [5.72, 1.93, 29.52], [5.79, 12.23, 26.09], [8.46, 1.85, 27.29], [0.43, 12.22, 38.16], [3.11, 1.99, 37.81], [3.11, 12.22, 35.2], [0.43, 2.0, 35.38], [0.42, 12.22, 32.47], [3.11, 1.99, 32.47], [3.06, 12.25, 29.63], [0.43, 2.03, 29.24], [0.55, 0.32, 26.27], [3.33, 2.11, 26.93], [5.8, 4.04, 38.16], [8.48, 6.08, 37.81], [8.48, 4.04, 35.2], [5.8, 6.09, 35.38], [5.79, 4.04, 32.47], [8.48, 6.08, 32.47], [8.48, 3.92, 29.9], [5.83, 6.14, 29.65], [6.07, 4.11, 26.95], [8.74, 6.16, 27.7], [0.43, 4.04, 38.16], [3.11, 6.08, 37.81], [3.11, 4.04, 35.2], [0.43, 6.09, 35.38], [0.42, 4.04, 32.47], [3.11, 6.08, 32.47], [3.09, 4.06, 29.68], [0.3, 5.97, 29.69], [0.34, 4.08, 26.45], [3.56, 6.11, 27.04]], "largest_force_eV_per_A": 0.066}, "notes_on_the_results": {"warnings": ["The slab of CaTa₄O₁₁ carries a field, by which its levels are put 0.50 eV higher at the interface than in its middle. The values are less sure for that.", "Alone, the slab of CaTa₄O₁₁ has states deep in its gap, as a face that isn't fully reconstructed does. Its bare levels, the dipole and the work may therefore be far from a real surface's, and so may the line-up where the crystals hardly bond.", "The joined cell has rearranged, moving an atom of Sr in SrHg by 2.7 Å, and another search could end elsewhere.", "The crystals have begun to react or mix, and the values include that. These atoms have lost at least half of their shortest bonds to their own crystal, and are bonded to the other: 1 Sr of SrHg (from Hg to O)."]}, "run_times": ["structure search with the learned potential PET-MAD and D3 (252 atoms): 1,170 s on 16 vCPUs (AMD EPYC).", "r²SCAN+rVV10 potentials and edges of a bulk crystal in our DFT code (32 atoms): 14 s on 16 vCPUs (AMD EPYC).", "HSE06 band edges of a bulk crystal in our DFT code (32 atoms): 20 s on 60 vCPUs (AMD EPYC).", "r²SCAN+rVV10 relaxation of a slab in our DFT code (252 atoms): 9,584 s on 16 vCPUs (AMD EPYC).", "r²SCAN+rVV10 relaxation of a slab in our DFT code (252 atoms): 10,628 s on 16 vCPUs (AMD EPYC).", "r²SCAN+rVV10 relaxation of a slab in our DFT code, 3 runs (60 to 252 atoms): 97 to 1,015 s each on 16 vCPUs (AMD EPYC).", "r²SCAN+rVV10 single point of a slab in our DFT code (252 atoms): 6,403 s on 60 vCPUs (AMD EPYC).", "r²SCAN+rVV10 single point of a slab in our DFT code (192 atoms): 230 s on 60 vCPUs (AMD EPYC).", "r²SCAN+rVV10 single point of a slab in our DFT code (60 atoms): 127 s on 16 vCPUs (AMD EPYC)."]}